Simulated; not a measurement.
{"series": "The wires of Nb (bcc) along [111]", "what_changes": "the diameter, and with it the cross-section's shape and any surplus element", "about": "These values are gathered from the members' own records, and the series may have further members that aren't given here. A pair of members is compared in the methods that have both. The methods disagree on it if two put it in opposite orders, each by more than any stated margin, and it's otherwise too close to tell if one is within that margin. Signs are counted likewise. A percentage is null where the mean size is within the margin. Agreement between methods doesn't show that they're right.", "quantities": [{"quantity": "the ballistic conductance per area along [111], in 1/(fΩ m²)", "methods_and_checks": [{"for": ["0.49 nm, of Nb3", "0.99 nm, of Nb12", "1.24 nm, of Nb19", "1.73 nm, of Nb37"], "about": "Plane-wave DFT in VASP, for perfect, free-standing cuts through the crystal, relaxed in r²SCAN in their shortest repeat, and scaled to each other method's lattice. PBEsol+SOC has spin–orbit coupling. Sizes are nominal. The ballistic conductance counts the open channels at 300 K, and isn't a resistivity. It hasn't been checked against measurements."}, {"for": ["0.57 nm, of Nb4", "0.75 nm, of Nb7", "1.97 nm, of Nb48"], "about": "Plane-wave DFT in VASP, for perfect, free-standing cuts through the crystal, relaxed in r²SCAN in their shortest repeat, and scaled to each other method's lattice. Sizes are nominal. The ballistic conductance counts the open channels at 300 K, and isn't a resistivity. It hasn't been checked against measurements."}], "members": [{"member": "0.49 nm, of Nb3", "note": "It has moments in r²SCAN, unlike the bulk in these runs. r²SCAN tends to overestimate a metal's moments, so they may be too large or spurious. The methods differ by over half on the largest moment, which is part of their spread. In r²SCAN two starts ended in different states of the spins, and this is the lowest that we found.", "r²SCAN": 1.21, "PBEsol": 1.86, "RPBE": 1.79, "PBEsol+SOC": 1.85}, {"member": "0.57 nm, of Nb4", "note": "It has moments in r²SCAN, unlike the bulk in these runs. r²SCAN tends to overestimate a metal's moments, so they may be too large or spurious.", "r²SCAN": 1.02, "PBEsol": 1.45, "RPBE": 1.36}, {"member": "0.75 nm, of Nb7", "note": "It has moments in r²SCAN, unlike the bulk in these runs. r²SCAN tends to overestimate a metal's moments, so they may be too large or spurious.", "r²SCAN": 1.21, "PBEsol": 1.6, "RPBE": 1.53}, {"member": "0.99 nm, of Nb12", "note": "The density hadn't fully settled in the relaxation's last step, so the structure and the moments that are listed with it are less sure. It has moments in r²SCAN, unlike the bulk in these runs. r²SCAN tends to overestimate a metal's moments, so they may be too large or spurious. The methods differ by over half on the largest moment, which is part of their spread.", "r²SCAN": 0.987, "PBEsol": 1.37, "RPBE": 1.32, "PBEsol+SOC": 1.3}, {"member": "1.24 nm, of Nb19", "note": "It has moments in r²SCAN, unlike the bulk in these runs. r²SCAN tends to overestimate a metal's moments, so they may be too large or spurious. The methods differ by over half on the largest moment, which is part of their spread.", "r²SCAN": 0.948, "PBEsol": 0.972, "RPBE": 0.894, "PBEsol+SOC": 0.974}, {"member": "1.73 nm, of Nb37", "note": "It has moments in r²SCAN, unlike the bulk in these runs. r²SCAN tends to overestimate a metal's moments, so they may be too large or spurious. The methods differ by over half on the largest moment, which is part of their spread. Its moments gain only 5 meV, on few k-points, and weren't checked on denser ones, which removed some such gains in other wires. In r²SCAN two starts ended in different states of the spins. ", "r²SCAN": 0.773, "PBEsol": 0.869, "RPBE": 0.815, "PBEsol+SOC": 0.851}, {"member": "1.97 nm, of Nb48", "r²SCAN": 0.87, "PBEsol": 0.887, "RPBE": 0.858}], "agreement": {"margin": 0.06, "all methods": {"on_each_member's_sign": {"agree": 7, "disagree": 0}, "on_each_pair's_order": {"agree": 16, "disagree": 0, "too_close_to_tell": 5}}, "PBEsol against r²SCAN": {"on_each_member's_sign": {"agree": 7, "disagree": 0}, "on_each_pair's_order": {"agree": 17, "disagree": 0, "too_close_to_tell": 4}, "mean_difference": 0.284, "mean_absolute_difference_as_percent_of_the_mean_size": 28.4, "mean_absolute_difference_in_changes_between_members_as_percent_of_their_mean_size": 145.7}, "RPBE against r²SCAN": {"on_each_member's_sign": {"agree": 7, "disagree": 0}, "on_each_pair's_order": {"agree": 16, "disagree": 0, "too_close_to_tell": 5}, "mean_difference": 0.221, "mean_absolute_difference_as_percent_of_the_mean_size": 24.0, "mean_absolute_difference_in_changes_between_members_as_percent_of_their_mean_size": 140.4}, "PBEsol+SOC against r²SCAN": {"on_each_member's_sign": {"agree": 4, "disagree": 0}, "on_each_pair's_order": {"agree": 5, "disagree": 0, "too_close_to_tell": 1}, "mean_difference": 0.264, "mean_absolute_difference_as_percent_of_the_mean_size": 27.0, "mean_absolute_difference_in_changes_between_members_as_percent_of_their_mean_size": 153.9}}}, {"quantity": "the excess energy over the bulk and any surplus element, for the nominal surface, in J/m²", "methods_and_checks": [{"for": ["0.49 nm, of Nb3", "0.99 nm, of Nb12", "1.24 nm, of Nb19", "1.73 nm, of Nb37"], "about": "Plane-wave DFT in VASP, for perfect, free-standing cuts through the crystal, relaxed in r²SCAN in their shortest repeat, and scaled to each other method's lattice. PBEsol+SOC has spin–orbit coupling. Sizes are nominal. The ballistic conductance counts the open channels at 300 K, and isn't a resistivity. It hasn't been checked against measurements."}, {"for": ["0.57 nm, of Nb4", "0.75 nm, of Nb7", "1.97 nm, of Nb48"], "about": "Plane-wave DFT in VASP, for perfect, free-standing cuts through the crystal, relaxed in r²SCAN in their shortest repeat, and scaled to each other method's lattice. Sizes are nominal. The ballistic conductance counts the open channels at 300 K, and isn't a resistivity. It hasn't been checked against measurements."}], "members": [{"member": "0.49 nm, of Nb3", "note": "It has moments in r²SCAN, unlike the bulk in these runs. r²SCAN tends to overestimate a metal's moments, so they may be too large or spurious. The methods differ by over half on the largest moment, which is part of their spread. In r²SCAN two starts ended in different states of the spins, and this is the lowest that we found.", "r²SCAN": 2.56, "PBEsol": 2.72, "RPBE": 2.23}, {"member": "0.57 nm, of Nb4", "note": "It has moments in r²SCAN, unlike the bulk in these runs. r²SCAN tends to overestimate a metal's moments, so they may be too large or spurious.", "r²SCAN": 2.6, "PBEsol": 2.76, "RPBE": 2.27}, {"member": "0.75 nm, of Nb7", "note": "It has moments in r²SCAN, unlike the bulk in these runs. r²SCAN tends to overestimate a metal's moments, so they may be too large or spurious.", "r²SCAN": 2.39, "PBEsol": 2.54, "RPBE": 2.1}, {"member": "0.99 nm, of Nb12", "note": "The density hadn't fully settled in the relaxation's last step, so the structure and the moments that are listed with it are less sure. It has moments in r²SCAN, unlike the bulk in these runs. r²SCAN tends to overestimate a metal's moments, so they may be too large or spurious. The methods differ by over half on the largest moment, which is part of their spread.", "r²SCAN": 2.35, "PBEsol": 2.48, "RPBE": 2.05}, {"member": "1.24 nm, of Nb19", "note": "It has moments in r²SCAN, unlike the bulk in these runs. r²SCAN tends to overestimate a metal's moments, so they may be too large or spurious. The methods differ by over half on the largest moment, which is part of their spread.", "r²SCAN": 2.3, "PBEsol": 2.43, "RPBE": 2.01}, {"member": "1.73 nm, of Nb37", "note": "It has moments in r²SCAN, unlike the bulk in these runs. r²SCAN tends to overestimate a metal's moments, so they may be too large or spurious. The methods differ by over half on the largest moment, which is part of their spread. Its moments gain only 5 meV, on few k-points, and weren't checked on denser ones, which removed some such gains in other wires. In r²SCAN two starts ended in different states of the spins. ", "r²SCAN": 2.29, "PBEsol": 2.41, "RPBE": 2.0}, {"member": "1.97 nm, of Nb48", "r²SCAN": 2.3, "PBEsol": 2.42, "RPBE": 2.01}], "agreement": {"margin": 0.03, "all methods": {"on_each_member's_sign": {"agree": 7, "disagree": 0}, "on_each_pair's_order": {"agree": 18, "disagree": 0, "too_close_to_tell": 3}}, "PBEsol against r²SCAN": {"on_each_member's_sign": {"agree": 7, "disagree": 0}, "on_each_pair's_order": {"agree": 18, "disagree": 0, "too_close_to_tell": 3}, "mean_difference": 0.139, "mean_absolute_difference_as_percent_of_the_mean_size": 5.8, "mean_absolute_difference_in_changes_between_members_as_percent_of_their_mean_size": 14.3}, "RPBE against r²SCAN": {"on_each_member's_sign": {"agree": 7, "disagree": 0}, "on_each_pair's_order": {"agree": 18, "disagree": 0, "too_close_to_tell": 3}, "mean_difference": -0.303, "mean_absolute_difference_as_percent_of_the_mean_size": 12.6, "mean_absolute_difference_in_changes_between_members_as_percent_of_their_mean_size": 13.6}}}]}